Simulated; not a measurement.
{"material": "P-4m2 InGaSb₂(112) [zincblende (110)] on Fddd Sc₂S₃(001)", "family": "junctions of semiconductors and insulators", "design": {"substrate": "Sc2S3", "film": "InGaSb2", "fit": 1}, "method": "One abrupt interface between two stoichiometric slabs in vacuum, at 0 K, with the film strained to the substrate. Indices are on the axes of each space group's standard setting. Each crystal was relaxed beforehand in r²SCAN+rVV10 in VASP. The learned potential PET-MAD ranked its faces and endings, and with D3 chose the arrangement, and but for magnetic metals and some other magnets set the film's thinning and inner displacements and each slab's far face, which DFT holds as they are. r²SCAN+rVV10 in our DFT code (PAW, 480 eV, dipole correction) relaxed up to 6 Å on each side of the interface, and the same atoms of each slab alone, for up to three pairs of endings. The values are those of the pair with the highest work of separation less the cost of its two cuts, which is the potential's less what the bare slabs gain in DFT. Band edges are those of the unstrained bulk crystals in HSE06, plus any spin–orbit shift from r²SCAN in VASP, lined up by the atoms' potentials in each slab's middle, and followed to the interface along any field there.", "check_against_measurements": {"summary": "The valence offsets were compared with published measurements on 103 pairs, whatever face was measured, and the conduction offsets on 40, many of them derived from measured gaps. They were 0.91 and 0.93 eV off (root mean square). Half of the valence offsets were within 0.38 eV, but 19 missed by over 1 eV, and the worst by 3.9 eV. Sorted afterwards, those with a face that is said to be made neutral by a partly filled plane, or with a warning of a field, did no better than predicting no change, and those with a gap of over 6 eV were about 1.2 eV off. The work and the dipole are unchecked. About a fifth of the library was added after this comparison: most of its magnets, ordered alloys and semimetals, every crystal of over 24 atoms, and those with Pr, Nd or a noble gas.", "properties": {"valence offset": {"bar": "missed, with a mean error in a change of 0.92 eV, against a bar of 0.35 and 1.76 for predicting no change", "least_change_taken_as_resolved": "0.95 eV"}, "conduction offset": {"bar": "missed, with a mean error in a change of 0.70 eV, against a bar of 0.35 and 1.42 for predicting no change", "least_change_taken_as_resolved": "0.95 eV"}}}, "known_limit": "Our DFT code often warns that a k-mesh, which is shifted off Γ, lacks the crystal's symmetry. For 107 bulk crystals with that warning, the HSE06 gaps were within 0.1 eV of VASP's. Its effect on the slabs is untested.", "warnings": ["InGaSb₂ is a small ordered cell, which stands for a crystal whose mixed atoms are usually disordered. Its gap and band edges may differ from a random one's by a few tenths of an eV.", "Nothing tests how far the two crystals would react in time, or whether this interface could be grown. Other faces, endings or oxygen contents can give very different values."], "caution": "Some of these results are doubtful; see the notes after them.", "substrate": {"formula": "Sc2S3", "space_group": "Fddd", "lattice_lengths_A": [7.385, 10.382, 22.053], "face": "(001)", "cells_in_the_ending": 1, "outer_planes_before_relaxing": "ScS₂, Sc₂S₂ at 1.8 Å", "on_the_relaxed_bare_face": "each element's outermost atom lies at a depth of 0.0 Å for S and 0.3 Å for Sc", "hse06_gap_eV": 1.93, "r2scan_rvv10_gap_without_spin_orbit_coupling_eV": 1.31, "spin_orbit_coupling_included": false, "bare_ionisation_energy_eV": 6.01, "bare_electron_affinity_eV": 4.08}, "film": {"formula": "InGaSb2", "space_group": "P-4m2", "lattice_lengths_A": [4.445, 4.445, 6.388], "face": "(112)", "cells_in_the_ending": 1, "outer_planes_before_relaxing": "InGaSb₂, InGaSb₂ at 2.3 Å", "on_the_relaxed_bare_face": "each element's outermost atom lies at a depth of 0.0 Å for Sb, 0.8 Å for In and 0.9 Å for Ga", "note": "The lattice lengths are the unstrained crystal's, and the bare levels the strained film's.", "hse06_gap_eV": 0.11, "r2scan_rvv10_gap_without_spin_orbit_coupling_eV": 0.06, "spin_orbit_coupling_included": true, "bare_ionisation_energy_eV": 4.52, "bare_electron_affinity_eV": 4.41}, "fit": "2 cells of InGaSb₂(112) on 3 of Sc₂S₃(001), with [1-10] along [110], in 115.0 Å² and 200 atoms; the film is strained by +1.5% and +0.6% in the plane and −0.7% along its normal", "values": {"valence_offset_eV": 1.44, "conduction_offset_eV": -0.38, "work_of_separation_J_per_m2": 0.39, "shortest_distance_across_A": 2.68, "interface_dipole_eV": -0.05, "alignment": "straddling (type I), with the lower conduction edge in InGaSb₂ and the higher valence edge in InGaSb₂"}, "standard_errors": {}, "definitions": {"valence_offset_eV": "The film's valence edge less the substrate's.", "conduction_offset_eV": "The film's conduction edge less the substrate's.", "work_of_separation_J_per_m2": "The energy to part the interface into two relaxed slabs, with the film still strained.", "shortest_distance_across_A": "The shortest distance between an atom of the substrate and one of the film.", "interface_dipole_eV": "How far joining raises the film's levels against the substrate's, from where a common vacuum level puts them."}, "search": ["the learned potential PET-MAD, with D3's dispersion, relaxed 32 placings, and has a work of separation of 0.41 J/m² for this one", "Sc₂S₃ ends, before relaxing and in one cell of its face, in ScS₂, Sc₂S₂ at 1.8 Å", "InGaSb₂ ends, before relaxing and in one cell of its face, in InGaSb₂, InGaSb₂ at 2.3 Å", "InGaSb₂'s indices are on its ordered cell's axes, and its (112) is the (110) face of its parent zincblende"], "other_endings": [], "bonding": "shortest distance across 2.68 Å (In–S, the film's atom first); contacts within 1.17 times their covalent radii and 0.7 Å of both atoms' shortest: In–S 1.7 per nm² at 2.68–2.80 Å, Sb–Sc 2.6 per nm² at 3.00–3.15 Å", "structure": {"cell_A": [[6.371, 0.0, 0.0], [-0.102, 18.054, 0.0], [0.0, 0.0, 57.6]], "symbols": "Sc S S Sc S S Sc S S Sc Sc S S Sc S S Sc S S Sc Sc S S Sc S S Sc S S Sc Sc S S Sc S S Sc S S Sc Sc S S Sc S S Sc S S Sc Sc S S Sc S S Sc S S Sc Sc S S Sc S S Sc S S Sc Sc S S Sc S S Sc S S Sc Sc S S Sc S S Sc S S Sc Sc S S Sc S S Sc S S Sc Sc S S Sc S S Sc S S Sc Sc S S Sc S S Sc S S Sc Sb In Ga Sb Sb In Ga Sb Sb In Ga Sb Sb In Ga Sb Sb In Ga Sb Sb In Ga Sb Sb In Ga Sb Sb In Ga Sb Sb In Ga Sb Sb In Ga Sb Sb In Ga Sb Sb In Ga Sb Sb In Ga Sb Sb In Ga Sb Sb In Ga Sb Sb In Ga Sb Sb In Ga Sb Sb In Ga Sb Sb In Ga Sb Sb In Ga Sb", "substrate_atoms": 120, "positions_from_the_learned_potential_A": [[4.23, 3.01, 7.56], [6.2, 4.43, 7.3], [2.26, 1.59, 7.3], [1.04, 3.01, 9.04], [5.28, 1.5, 9.16], [3.17, 4.52, 9.17], [5.27, 6.02, 9.07], [2.13, 1.57, 10.9], [6.33, 4.45, 10.9], [4.23, 3.01, 11.02], [1.04, 3.01, 12.78], [3.16, 4.45, 12.84], [5.3, 1.57, 12.84], [6.37, 0.0, 14.57], [0.01, 4.47, 14.62], [2.08, 1.55, 14.62], [4.23, 3.01, 14.68], [5.36, 1.48, 16.41], [3.1, 4.54, 16.41], [1.04, 3.01, 16.47], [6.37, 0.0, 18.29], [2.05, 1.53, 18.35], [0.04, 4.49, 18.35], [3.19, 0.0, 20.08], [3.13, 4.56, 20.14], [5.33, 1.46, 20.14], [1.04, 3.01, 20.19], [-0.03, 4.58, 21.92], [2.12, 1.44, 21.92], [-0.0, 0.0, 21.98], [3.05, 18.05, 23.76], [5.25, 1.46, 23.85], [3.22, 4.56, 23.9], [4.27, 2.97, 25.69], [2.09, 1.54, 25.58], [0.02, 4.53, 25.69], [2.15, 6.05, 25.68], [3.42, 4.61, 27.59], [5.1, 1.41, 27.45], [5.5, 6.07, 27.38], [6.32, 9.03, 7.56], [1.92, 10.45, 7.3], [4.35, 7.61, 7.3], [3.13, 9.03, 9.04], [1.0, 7.52, 9.16], [5.26, 10.53, 9.17], [0.99, 12.04, 9.07], [4.22, 7.59, 10.9], [2.05, 10.47, 10.9], [6.32, 9.03, 11.02], [3.13, 9.03, 12.78], [5.25, 10.47, 12.84], [1.02, 7.59, 12.84], [2.09, 6.02, 14.57], [2.1, 10.48, 14.62], [4.17, 7.57, 14.62], [-0.05, 9.03, 14.68], [1.08, 7.5, 16.41], [5.19, 10.55, 16.41], [3.13, 9.03, 16.47], [2.09, 6.02, 18.29], [4.14, 7.54, 18.35], [2.13, 10.51, 18.35], [5.27, 6.02, 20.08], [5.22, 10.58, 20.14], [1.05, 7.48, 20.14], [3.13, 9.03, 20.19], [2.06, 10.6, 21.92], [4.2, 7.46, 21.92], [2.09, 6.02, 21.98], [5.3, 6.0, 23.78], [1.04, 7.44, 23.83], [5.26, 10.59, 23.8], [6.3, 9.04, 25.56], [4.3, 7.45, 25.68], [2.02, 10.54, 25.59], [4.18, 12.0, 25.68], [5.26, 10.51, 27.35], [1.07, 7.6, 27.29], [0.93, 11.91, 27.3], [2.04, 15.05, 7.56], [4.01, 16.47, 7.3], [0.07, 13.63, 7.3], [5.22, 15.05, 9.04], [3.09, 13.54, 9.16], [0.98, 16.55, 9.17], [3.18, 0.0, 9.07], [-0.06, 13.61, 10.9], [4.14, 16.48, 10.9], [2.04, 15.05, 11.02], [5.22, 15.05, 12.78], [0.97, 16.48, 12.84], [3.11, 13.61, 12.84], [4.18, 12.04, 14.57], [4.19, 16.5, 14.62], [6.26, 13.59, 14.62], [2.04, 15.05, 14.68], [3.17, 13.52, 16.41], [0.91, 16.57, 16.41], [5.22, 15.05, 16.47], [4.18, 12.04, 18.29], [6.23, 13.56, 18.35], [4.22, 16.53, 18.35], [0.99, 12.04, 20.08], [0.94, 16.6, 20.14], [3.14, 13.49, 20.14], [5.22, 15.05, 20.19], [4.15, 16.62, 21.92], [6.29, 13.47, 21.92], [4.18, 12.04, 21.98], [0.99, 12.05, 23.75], [3.09, 13.48, 23.87], [0.95, 16.61, 23.84], [2.0, 15.06, 25.64], [-0.06, 13.49, 25.65], [4.05, 16.59, 25.66], [6.19, 18.05, 25.68], [1.0, 16.58, 27.31], [3.01, 13.39, 27.52], [3.03, 0.08, 27.29], [4.26, 3.95, 50.3], [5.4, 10.57, 49.47], [5.46, 6.12, 49.4], [4.03, 8.21, 50.15], [1.19, 6.15, 47.81], [2.79, 3.82, 47.86], [2.74, 8.34, 47.81], [1.15, 10.51, 47.67], [4.3, 8.4, 45.61], [5.89, 6.07, 45.54], [5.88, 10.58, 45.54], [4.33, 3.72, 45.47], [1.11, 10.62, 43.39], [2.69, 8.29, 43.32], [2.73, 3.77, 43.31], [1.13, 5.94, 43.24], [4.33, 3.81, 41.16], [5.86, 10.51, 41.09], [5.91, 5.99, 41.09], [4.31, 8.16, 41.02], [1.13, 6.03, 38.94], [2.72, 3.7, 38.87], [2.71, 8.21, 38.86], [1.11, 10.38, 38.79], [4.31, 8.25, 36.71], [5.89, 5.92, 36.64], [5.88, 10.43, 36.64], [4.33, 3.57, 36.57], [1.04, 10.49, 34.45], [2.7, 8.22, 34.4], [2.74, 3.59, 34.39], [1.19, 5.82, 34.39], [4.3, 3.69, 32.18], [5.91, 10.43, 32.03], [5.86, 5.81, 32.36], [4.35, 8.04, 32.11], [0.7, 5.93, 30.06], [2.61, 12.96, 30.15], [2.27, 8.04, 30.47], [1.34, 10.41, 29.87], [4.21, 12.98, 50.3], [5.45, 1.54, 49.47], [5.41, 15.14, 49.4], [3.98, 17.24, 50.15], [1.14, 15.18, 47.81], [2.74, 12.85, 47.86], [2.69, 17.37, 47.81], [1.2, 1.48, 47.67], [4.25, 17.43, 45.61], [5.84, 15.09, 45.54], [5.93, 1.55, 45.54], [4.28, 12.75, 45.47], [1.16, 1.59, 43.39], [2.64, 17.31, 43.32], [2.68, 12.8, 43.31], [1.08, 14.97, 43.24], [4.28, 12.84, 41.16], [5.91, 1.48, 41.09], [5.86, 15.02, 41.09], [4.26, 17.19, 41.02], [1.08, 15.06, 38.94], [2.67, 12.73, 38.87], [2.66, 17.24, 38.86], [1.16, 1.35, 38.79], [4.25, 17.28, 36.71], [5.84, 14.95, 36.64], [5.93, 1.4, 36.64], [4.28, 12.6, 36.57], [1.09, 1.48, 34.42], [2.67, 17.27, 34.41], [2.68, 12.62, 34.42], [1.2, 14.86, 34.46], [4.35, 12.76, 32.32], [6.0, 1.4, 31.97], [5.96, 14.86, 32.39], [4.4, 17.05, 32.2], [0.71, 15.01, 30.04], [2.55, 3.79, 29.92], [2.3, 17.04, 30.64], [1.35, 1.23, 29.67]], "relaxed_positions_A": [[4.23, 3.01, 7.56], [6.2, 4.43, 7.3], [2.26, 1.59, 7.3], [1.04, 3.01, 9.04], [5.28, 1.5, 9.16], [3.17, 4.52, 9.17], [5.27, 6.02, 9.07], [2.13, 1.57, 10.9], [6.33, 4.45, 10.9], [4.23, 3.01, 11.02], [1.04, 3.01, 12.78], [3.16, 4.45, 12.84], [5.3, 1.57, 12.84], [6.37, 0.0, 14.57], [0.01, 4.47, 14.62], [2.08, 1.55, 14.62], [4.23, 3.01, 14.68], [5.36, 1.48, 16.41], [3.1, 4.54, 16.41], [1.04, 3.01, 16.47], [6.37, 0.0, 18.29], [2.05, 1.53, 18.35], [0.04, 4.49, 18.35], [3.19, 0.0, 20.08], [3.13, 4.56, 20.14], [5.33, 1.46, 20.14], [1.04, 3.01, 20.19], [-0.03, 4.58, 21.92], [2.12, 1.44, 21.92], [0.0, 0.0, 21.98], [3.06, 18.05, 23.75], [5.26, 1.46, 23.84], [3.21, 4.57, 23.89], [4.26, 2.98, 25.68], [2.09, 1.55, 25.56], [0.01, 4.54, 25.68], [2.15, 6.05, 25.68], [3.41, 4.61, 27.58], [5.1, 1.42, 27.44], [5.49, 6.06, 27.38], [6.32, 9.03, 7.56], [1.92, 10.45, 7.3], [4.35, 7.61, 7.3], [3.13, 9.03, 9.04], [1.0, 7.52, 9.16], [5.26, 10.53, 9.17], [0.99, 12.04, 9.07], [4.22, 7.59, 10.9], [2.05, 10.47, 10.9], [6.32, 9.03, 11.02], [3.13, 9.03, 12.78], [5.25, 10.47, 12.84], [1.02, 7.59, 12.84], [2.09, 6.02, 14.57], [2.1, 10.48, 14.62], [4.17, 7.57, 14.62], [-0.05, 9.03, 14.68], [1.08, 7.5, 16.41], [5.19, 10.55, 16.41], [3.13, 9.03, 16.47], [2.09, 6.02, 18.29], [4.14, 7.54, 18.35], [2.13, 10.51, 18.35], [5.27, 6.02, 20.08], [5.22, 10.58, 20.14], [1.05, 7.48, 20.14], [3.13, 9.03, 20.19], [2.06, 10.6, 21.92], [4.2, 7.46, 21.92], [2.09, 6.02, 21.98], [5.3, 6.01, 23.78], [1.03, 7.44, 23.82], [5.25, 10.6, 23.8], [6.3, 9.04, 25.57], [4.3, 7.46, 25.68], [2.02, 10.54, 25.58], [4.18, 12.01, 25.69], [5.24, 10.51, 27.33], [1.07, 7.6, 27.28], [0.94, 11.9, 27.31], [2.04, 15.05, 7.56], [4.01, 16.47, 7.3], [0.07, 13.63, 7.3], [5.22, 15.05, 9.04], [3.09, 13.54, 9.16], [0.98, 16.55, 9.17], [3.18, 0.0, 9.07], [-0.06, 13.61, 10.9], [4.14, 16.48, 10.9], [2.04, 15.05, 11.02], [5.22, 15.05, 12.78], [0.97, 16.48, 12.84], [3.11, 13.61, 12.84], [4.18, 12.04, 14.57], [4.19, 16.5, 14.62], [6.26, 13.59, 14.62], [2.04, 15.05, 14.68], [3.17, 13.52, 16.41], [0.91, 16.57, 16.41], [5.22, 15.05, 16.47], [4.18, 12.04, 18.29], [6.23, 13.56, 18.35], [4.22, 16.53, 18.35], [0.99, 12.04, 20.08], [0.94, 16.6, 20.14], [3.14, 13.49, 20.14], [5.22, 15.05, 20.19], [4.15, 16.62, 21.92], [6.29, 13.47, 21.92], [4.18, 12.04, 21.98], [0.98, 12.05, 23.76], [3.08, 13.48, 23.85], [0.96, 16.61, 23.82], [2.01, 15.04, 25.64], [-0.06, 13.49, 25.65], [4.06, 16.59, 25.64], [6.19, 18.05, 25.67], [1.02, 16.59, 27.29], [2.99, 13.42, 27.51], [3.03, 0.09, 27.27], [4.28, 3.94, 50.33], [5.42, 10.56, 49.49], [5.49, 6.11, 49.42], [4.05, 8.2, 50.17], [1.21, 6.14, 47.83], [2.82, 3.81, 47.88], [2.76, 8.33, 47.83], [1.18, 10.5, 47.69], [4.33, 8.39, 45.63], [5.91, 6.06, 45.56], [5.91, 10.57, 45.56], [4.36, 3.71, 45.49], [1.13, 10.61, 43.41], [2.72, 8.28, 43.34], [2.76, 3.76, 43.34], [1.16, 5.93, 43.27], [4.36, 3.81, 41.18], [5.89, 10.5, 41.11], [5.93, 5.98, 41.11], [4.33, 8.15, 41.04], [1.16, 6.03, 38.96], [2.74, 3.69, 38.89], [2.73, 8.2, 38.89], [1.13, 10.37, 38.81], [4.33, 8.25, 36.73], [5.91, 5.91, 36.66], [5.91, 10.42, 36.66], [4.36, 3.57, 36.59], [1.05, 10.49, 34.46], [2.71, 8.22, 34.43], [2.76, 3.58, 34.42], [1.23, 5.81, 34.42], [4.32, 3.7, 32.2], [5.91, 10.43, 32.04], [5.89, 5.82, 32.4], [4.36, 8.02, 32.13], [0.68, 5.92, 30.07], [2.56, 12.97, 30.24], [2.29, 8.02, 30.47], [1.36, 10.41, 29.88], [4.23, 12.97, 50.33], [5.47, 1.54, 49.49], [5.44, 15.14, 49.42], [4.0, 17.23, 50.17], [1.16, 15.17, 47.83], [2.77, 12.84, 47.88], [2.71, 17.36, 47.83], [1.23, 1.48, 47.69], [4.28, 17.42, 45.63], [5.86, 15.08, 45.56], [5.96, 1.54, 45.56], [4.31, 12.74, 45.49], [1.18, 1.59, 43.41], [2.67, 17.3, 43.34], [2.71, 12.79, 43.34], [1.11, 14.96, 43.27], [4.3, 12.83, 41.18], [5.94, 1.47, 41.11], [5.88, 15.01, 41.11], [4.28, 17.18, 41.04], [1.11, 15.05, 38.96], [2.69, 12.72, 38.89], [2.68, 17.23, 38.89], [1.18, 1.34, 38.81], [4.28, 17.27, 36.73], [5.86, 14.94, 36.66], [5.96, 1.4, 36.66], [4.31, 12.59, 36.59], [1.1, 1.48, 34.43], [2.68, 17.29, 34.44], [2.7, 12.61, 34.45], [1.24, 14.86, 34.5], [4.37, 12.77, 32.35], [5.99, 1.4, 31.98], [5.99, 14.85, 32.45], [4.41, 17.03, 32.23], [0.65, 15.02, 30.06], [2.55, 3.79, 29.98], [2.28, 17.02, 30.69], [1.38, 1.23, 29.69]], "largest_force_eV_per_A": 0.064}, "notes_on_the_results": {"warnings": ["r²SCAN inverts InGaSb₂'s bands, at least with spin–orbit coupling, so its shifts are those of its p and s levels at Γ, which were told apart once beforehand. Its edges are less sure for that."]}, "run_times": ["structure search with the learned potential PET-MAD and D3 (200 atoms): 263 s on 16 vCPUs (AMD EPYC).", "r²SCAN+rVV10 potentials and edges of a bulk crystal in our DFT code, 2 runs (4 to 20 atoms): 4 to 6 s each on 16 vCPUs (AMD EPYC).", "HSE06 band edges of a bulk crystal in our DFT code (20 atoms): 10 s on 60 vCPUs (AMD EPYC).", "HSE06 band edges of a bulk crystal in our DFT code (4 atoms): 6 s on 16 vCPUs (AMD EPYC).", "r²SCAN+rVV10 relaxation of a slab in our DFT code (200 atoms): 593 s on 60 vCPUs (Intel Xeon).", "r²SCAN+rVV10 single point of a slab in our DFT code (200 atoms): 339 s on 60 vCPUs (Intel Xeon).", "r²SCAN+rVV10 relaxation of a slab in our DFT code, 2 runs (80 to 120 atoms): 196 to 293 s each on 16 vCPUs (Intel Xeon).", "r²SCAN+rVV10 single point of a slab in our DFT code, 2 runs (80 to 120 atoms): 143 to 183 s each on 16 vCPUs (AMD EPYC, Intel Xeon)."]}